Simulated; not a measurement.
{"series": "Adsorption of HfCl4 on H-ended Si", "what_changes": "the face", "about": "These values are gathered from the members' own records, and the series may have further members that aren't given here. A pair of members is compared in the methods that have both. The methods disagree on it if two put it in opposite orders, each by more than any stated margin, and it's otherwise too close to tell if one is within that margin. Signs are counted likewise. A percentage is null where the mean size is within the margin. Agreement between methods doesn't show that they're right.", "quantities": [{"quantity": "adsorption energy, in eV", "methods_and_checks": ["Plane-wave PAW DFT, with one adsorbate in a periodic slab's cell. A learned potential proposed the poses, r²SCAN+rVV10 relaxed the best, and the other functionals took its lowest structure, which they relaxed again on metals and left as it was elsewhere, so another form may be lower in them. Each value is for the lowest structure found in which the adsorbate stays whole, counted from the clean slab and the free adsorbate, and is negative for binding. A member that reacted in every start, or in effect in its lowest structure, is missing. Reactions weren't searched for and no barrier was calculated, so a member with no remark on a lower product may be only metastable too. Members can also differ in their cell, as each one's coverage shows, and unlike surfaces in their slab's thickness and in how fully they're ended."], "members": [{"member": "Si(100)-(2×1), with one H on each dimer atom", "note": "0.8 per nm²; Hf bonded to the surface's H at 2.32 Å; its class is unchecked against measurements", "r²SCAN+rVV10": -0.46, "rev-vdW-DF2": -0.43, "RPBE-D3": -0.43, "HSE06-D3": -0.69, "ωB97M-V": -0.58}, {"member": "Si(110), with one H on each top Si atom", "note": "0.8 per nm²; no bond to the surface; its class is unchecked against measurements", "r²SCAN+rVV10": -0.37, "rev-vdW-DF2": -0.35, "RPBE-D3": -0.39, "HSE06-D3": -0.53, "ωB97M-V": -0.46}, {"member": "Si(111), with one H on each top Si atom", "note": "0.9 per nm²; Hf partly bonded to the surface's H at 2.59 Å; its class is unchecked against measurements", "r²SCAN+rVV10": -0.35, "rev-vdW-DF2": -0.35, "RPBE-D3": -0.38, "HSE06-D3": -0.57, "ωB97M-V": -0.44}], "agreement": {"margin": 0.05, "all methods": {"on_each_member's_sign": {"agree": 3, "disagree": 0}, "on_each_pair's_order": {"agree": 0, "disagree": 0, "too_close_to_tell": 3}}, "rev-vdW-DF2 against r²SCAN+rVV10": {"on_each_member's_sign": {"agree": 3, "disagree": 0}, "on_each_pair's_order": {"agree": 2, "disagree": 0, "too_close_to_tell": 1}, "mean_difference": 0.0167, "mean_absolute_difference_as_percent_of_the_mean_size": 4.2, "mean_absolute_difference_in_changes_between_members_as_percent_of_their_mean_size": 27.3}, "RPBE-D3 against r²SCAN+rVV10": {"on_each_member's_sign": {"agree": 3, "disagree": 0}, "on_each_pair's_order": {"agree": 0, "disagree": 0, "too_close_to_tell": 3}, "mean_difference": -0.00667, "mean_absolute_difference_as_percent_of_the_mean_size": 6.8, "mean_absolute_difference_in_changes_between_members_as_percent_of_their_mean_size": 54.5}, "HSE06-D3 against r²SCAN+rVV10": {"on_each_member's_sign": {"agree": 3, "disagree": 0}, "on_each_pair's_order": {"agree": 2, "disagree": 0, "too_close_to_tell": 1}, "mean_difference": -0.203, "mean_absolute_difference_as_percent_of_the_mean_size": 51.7, "mean_absolute_difference_in_changes_between_members_as_percent_of_their_mean_size": 63.6}, "ωB97M-V against r²SCAN+rVV10": {"on_each_member's_sign": {"agree": 3, "disagree": 0}, "on_each_pair's_order": {"agree": 2, "disagree": 0, "too_close_to_tell": 1}, "mean_difference": -0.1, "mean_absolute_difference_as_percent_of_the_mean_size": 25.4, "mean_absolute_difference_in_changes_between_members_as_percent_of_their_mean_size": 27.3}}}]}